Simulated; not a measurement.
{"material": "Pnma BaBr₂(101) on P2₁/c HfO₂(10-1)", "family": "junctions of semiconductors and insulators", "design": {"substrate": "HfO2", "film": "BaBr2", "fit": 1}, "method": "One abrupt interface between two stoichiometric slabs in vacuum, at 0 K, with the film strained to the substrate. Indices are on the axes of each space group's standard setting. Each crystal was relaxed beforehand in r²SCAN+rVV10 in VASP. The learned potential PET-MAD ranked its faces and endings, and with D3 chose the arrangement, and but for magnetic metals and some other magnets set the film's thinning and inner displacements and each slab's far face, which DFT holds as they are. r²SCAN+rVV10 in our DFT code (PAW, 480 eV, dipole correction) relaxed up to 6 Å on each side of the interface, and the same atoms of each slab alone, for up to three pairs of endings. The values are those of the pair with the highest work of separation less the cost of its two cuts, which is the potential's less what the bare slabs gain in DFT. Band edges are those of the unstrained bulk crystals in HSE06, plus any spin–orbit shift from r²SCAN in VASP, lined up by the atoms' potentials in each slab's middle, and followed to the interface along any field there.", "check_against_measurements": {"summary": "The valence offsets were compared with published measurements on 103 pairs, whatever face was measured, and the conduction offsets on 40, many of them derived from measured gaps. They were 0.91 and 0.93 eV off (root mean square). Half of the valence offsets were within 0.38 eV, but 19 missed by over 1 eV, and the worst by 3.9 eV. Sorted afterwards, those with a face that is said to be made neutral by a partly filled plane, or with a warning of a field, did no better than predicting no change, and those with a gap of over 6 eV were about 1.2 eV off. The work and the dipole are unchecked. About a fifth of the library was added after this comparison: most of its magnets, ordered alloys and semimetals, every crystal of over 24 atoms, and those with Pr, Nd or a noble gas.", "properties": {"valence offset": {"bar": "missed, with a mean error in a change of 0.92 eV, against a bar of 0.35 and 1.76 for predicting no change", "least_change_taken_as_resolved": "0.95 eV"}, "conduction offset": {"bar": "missed, with a mean error in a change of 0.70 eV, against a bar of 0.35 and 1.42 for predicting no change", "least_change_taken_as_resolved": "0.95 eV"}}}, "warnings": ["Nothing tests how far the two crystals would react in time, or whether this interface could be grown. Other faces, endings or oxygen contents can give very different values."], "caution": "Some of these results are doubtful; see the notes after them.", "substrate": {"formula": "HfO2", "space_group": "P2_1/c", "lattice_lengths_A": [5.093, 5.17, 5.267], "face": "(10-1)", "cells_in_the_ending": 1, "outer_planes_before_relaxing": "O, HfO at 0.7 Å, HfO at 1.1 Å, O₂ at 1.9 Å (the cut goes through a plane of O₂, and leaves it partly filled, with O)", "on_the_relaxed_bare_face": "each element's outermost atom lies at a depth of 0.0 Å for O and 1.0 Å for Hf", "hse06_gap_eV": 5.67, "r2scan_rvv10_gap_without_spin_orbit_coupling_eV": 4.57, "spin_orbit_coupling_included": true, "bare_ionisation_energy_eV": 7.59, "bare_electron_affinity_eV": 1.92}, "film": {"formula": "BaBr2", "space_group": "Pnma", "lattice_lengths_A": [8.241, 4.939, 9.924], "face": "(101)", "cells_in_the_ending": 1, "outer_planes_before_relaxing": "Br, Ba at 1.3 Å, Br at 1.8 Å, Br at 2.4 Å", "on_the_relaxed_bare_face": "each element's outermost atom lies at a depth of 0.0 Å for Br and 1.4 Å for Ba", "note": "The lattice lengths are the unstrained crystal's, and the bare levels the strained film's.", "hse06_gap_eV": 5.19, "r2scan_rvv10_gap_without_spin_orbit_coupling_eV": 4.68, "spin_orbit_coupling_included": true, "bare_ionisation_energy_eV": 7.5, "bare_electron_affinity_eV": 2.31}, "fit": "1 cell of BaBr₂(101) on 2 of HfO₂(10-1), with [010] along [010], in 69.3 Å² and 156 atoms; the film is strained by +4.7% and +3.9% in the plane and −3.9% along its normal", "values": {"valence_offset_eV": 0.47, "conduction_offset_eV": -0.0, "work_of_separation_J_per_m2": 0.74, "shortest_distance_across_A": 2.6, "interface_dipole_eV": 0.39, "alignment": "between types I and II, as the two conduction edges are nearly level"}, "standard_errors": {}, "definitions": {"valence_offset_eV": "The film's valence edge less the substrate's.", "conduction_offset_eV": "The film's conduction edge less the substrate's.", "work_of_separation_J_per_m2": "The energy to part the interface into two relaxed slabs, with the film still strained.", "shortest_distance_across_A": "The shortest distance between an atom of the substrate and one of the film.", "interface_dipole_eV": "How far joining raises the film's levels against the substrate's, from where a common vacuum level puts them."}, "search": ["the learned potential PET-MAD, with D3's dispersion, relaxed 32 placings of 2 pairs of endings, and has a work of separation of 0.75 J/m² for this one", "HfO₂ ends, before relaxing and in one cell of its face, in O, HfO at 0.7 Å, HfO at 1.1 Å, O₂ at 1.9 Å (the cut goes through a plane of O₂, and leaves it partly filled, with O)", "BaBr₂ ends, before relaxing and in one cell of its face, in Br, Ba at 1.3 Å, Br at 1.8 Å, Br at 2.4 Å"], "other_endings": ["in the same DFT with BaBr₂ ending in Br, BaBr at 2.1 Å, which ranks 0.04 J/m² behind: valence offset +0.05 eV, conduction offset −0.42 eV, dipole +0.38 eV and work of separation 0.71 J/m², with a bare ionisation energy of 7.92 eV for BaBr₂ and Ba–O nearest across (its joined cell's furthest atom, of Br, moved 2.70 Å; less sure, for a rearranged joined cell and a rearranged bare slab)"], "bonding": "shortest distance across 2.60 Å (Ba–O, the film's atom first); contacts within 1.17 times their covalent radii and 0.7 Å of both atoms' shortest: Ba–O 4.3 per nm² at 2.60–2.72 Å, Br–Hf 4.3 per nm² at 2.84–3.34 Å", "structure": {"cell_A": [[5.17, 0.0, 0.0], [0.0, 13.402, 0.0], [0.0, 0.0, 53.76]], "symbols": "O Hf O O Hf O O Hf O O Hf O O Hf O O Hf O O Hf O O Hf O O Hf O O Hf O O Hf O O Hf O O Hf O O Hf O O Hf O O Hf O O Hf O O Hf O O Hf O O Hf O O Hf O O Hf O O Hf O O Hf O O Hf O O Hf O O Hf O O Hf O O Hf O O Hf O O Hf O O Hf O O Hf O O Hf O O Hf O O Hf O O Hf O O Hf O O Hf O O Hf O Br Ba Br Br Br Ba Ba Br Br Br Ba Br Br Ba Br Br Br Ba Ba Br Br Br Ba Br Br Ba Br Br Br Ba Ba Br Br Br Ba Br", "substrate_atoms": 120, "positions_from_the_learned_potential_A": [[4.76, 5.87, 7.36], [5.0, 0.94, 8.3], [3.95, 2.89, 8.27], [1.23, 2.55, 8.48], [0.09, 4.4, 8.68], [0.97, 6.37, 9.32], [3.5, 0.72, 9.53], [2.74, 2.69, 9.97], [3.85, 4.68, 10.17], [1.33, 4.21, 10.51], [2.38, 6.15, 10.72], [1.71, 1.39, 11.25], [4.29, 2.51, 11.44], [4.95, 4.4, 12.09], [3.93, 6.39, 12.24], [1.25, 5.92, 12.51], [0.21, 1.22, 12.61], [0.85, 3.14, 13.28], [3.43, 4.24, 13.44], [2.8, 6.17, 14.08], [3.84, 1.45, 14.22], [1.33, 0.97, 14.48], [2.37, 2.94, 14.62], [1.74, 4.88, 15.25], [4.32, 5.98, 15.42], [4.96, 1.21, 16.05], [3.92, 3.19, 16.19], [1.25, 2.71, 16.45], [0.21, 4.68, 16.59], [0.85, 6.62, 17.23], [3.43, 1.02, 17.39], [2.8, 2.96, 18.02], [3.84, 4.93, 18.17], [1.33, 4.45, 18.43], [2.37, 6.43, 18.57], [1.74, 1.66, 19.2], [4.32, 2.76, 19.37], [4.96, 4.7, 20.0], [3.92, 6.67, 20.14], [1.25, 6.19, 20.4], [0.21, 1.47, 20.54], [0.85, 3.4, 21.18], [3.43, 4.5, 21.34], [2.79, 6.43, 22.0], [3.83, 1.7, 22.11], [1.33, 1.24, 22.38], [2.37, 3.22, 22.49], [1.74, 5.13, 23.19], [4.33, 6.25, 23.35], [4.96, 1.45, 23.93], [3.95, 3.41, 24.06], [1.26, 2.97, 24.36], [0.16, 4.97, 24.6], [0.96, 0.23, 25.14], [3.54, 1.28, 25.39], [2.67, 3.25, 25.79], [3.76, 5.06, 26.07], [1.31, 4.69, 26.35], [2.4, 6.72, 26.43], [1.98, 2.0, 27.2], [4.76, 12.57, 7.36], [5.0, 7.64, 8.3], [3.95, 9.59, 8.27], [1.23, 9.25, 8.48], [0.09, 11.1, 8.68], [0.97, 13.07, 9.32], [3.5, 7.42, 9.53], [2.74, 9.39, 9.97], [3.85, 11.38, 10.17], [1.33, 10.91, 10.51], [2.38, 12.85, 10.72], [1.71, 8.09, 11.25], [4.29, 9.22, 11.44], [4.95, 11.1, 12.09], [3.93, 13.09, 12.24], [1.25, 12.62, 12.51], [0.21, 7.92, 12.61], [0.85, 9.84, 13.28], [3.43, 10.94, 13.44], [2.8, 12.87, 14.08], [3.84, 8.15, 14.22], [1.33, 7.67, 14.48], [2.37, 9.64, 14.62], [1.74, 11.58, 15.25], [4.32, 12.68, 15.42], [4.96, 7.91, 16.05], [3.92, 9.89, 16.19], [1.25, 9.41, 16.45], [0.21, 11.38, 16.59], [0.85, 13.32, 17.23], [3.43, 7.72, 17.39], [2.8, 9.66, 18.02], [3.84, 11.63, 18.17], [1.33, 11.15, 18.43], [2.37, 13.13, 18.57], [1.74, 8.36, 19.2], [4.32, 9.46, 19.37], [4.96, 11.4, 20.0], [3.92, 13.37, 20.14], [1.25, 12.89, 20.4], [0.21, 8.17, 20.54], [0.85, 10.11, 21.18], [3.43, 11.2, 21.34], [2.79, 13.12, 22.0], [3.84, 8.41, 22.12], [1.34, 7.95, 22.39], [2.37, 9.94, 22.53], [1.71, 11.83, 23.17], [4.31, 12.95, 23.38], [4.96, 8.19, 23.93], [3.94, 10.13, 24.11], [1.27, 9.67, 24.45], [0.2, 11.68, 24.66], [0.92, 6.92, 25.14], [3.47, 7.94, 25.27], [2.72, 10.0, 25.92], [3.8, 11.82, 26.07], [1.38, 11.47, 26.35], [2.42, 0.0, 26.5], [2.41, 8.64, 27.38], [4.02, 12.15, 46.4], [4.04, 1.58, 44.94], [1.45, 3.62, 44.98], [4.03, 7.15, 44.16], [1.45, 13.21, 43.78], [4.03, 10.42, 43.8], [1.45, 5.88, 42.43], [4.03, 2.77, 42.0], [1.45, 9.33, 41.96], [4.03, 12.31, 41.24], [1.45, 0.96, 40.7], [4.04, 6.68, 40.43], [1.45, 4.01, 39.54], [4.03, 9.74, 39.15], [1.45, 11.82, 38.66], [4.04, 1.45, 38.16], [1.45, 7.91, 37.87], [4.04, 4.81, 37.75], [1.45, 0.4, 36.12], [4.03, 10.71, 36.01], [1.45, 3.76, 35.72], [4.03, 6.8, 35.22], [1.45, 8.88, 34.73], [4.04, 1.21, 34.34], [1.45, 11.94, 33.45], [3.68, 4.26, 33.06], [1.23, 6.37, 32.53], [4.41, 9.41, 32.01], [0.95, 2.32, 31.65], [4.21, 12.73, 31.53], [2.13, 8.47, 29.97], [2.97, 4.91, 29.85], [1.77, 11.62, 29.7], [4.39, 0.49, 28.51], [0.42, 3.5, 28.63], [0.04, 6.89, 28.27]], "relaxed_positions_A": [[4.76, 5.87, 7.36], [5.0, 0.94, 8.3], [3.95, 2.89, 8.27], [1.23, 2.55, 8.48], [0.09, 4.4, 8.68], [0.97, 6.37, 9.32], [3.5, 0.72, 9.53], [2.74, 2.69, 9.97], [3.85, 4.68, 10.17], [1.33, 4.21, 10.51], [2.38, 6.15, 10.72], [1.71, 1.39, 11.25], [4.29, 2.51, 11.44], [4.95, 4.4, 12.09], [3.93, 6.39, 12.24], [1.25, 5.92, 12.51], [0.21, 1.22, 12.61], [0.85, 3.14, 13.28], [3.43, 4.24, 13.44], [2.8, 6.17, 14.08], [3.84, 1.45, 14.22], [1.33, 0.97, 14.48], [2.37, 2.94, 14.62], [1.74, 4.88, 15.25], [4.32, 5.98, 15.42], [4.96, 1.21, 16.05], [3.92, 3.19, 16.19], [1.25, 2.71, 16.45], [0.21, 4.68, 16.59], [0.85, 6.62, 17.23], [3.43, 1.02, 17.39], [2.8, 2.96, 18.02], [3.84, 4.93, 18.17], [1.33, 4.45, 18.43], [2.37, 6.43, 18.57], [1.74, 1.66, 19.2], [4.32, 2.76, 19.37], [4.96, 4.7, 20.0], [3.92, 6.67, 20.14], [1.25, 6.19, 20.4], [0.21, 1.47, 20.54], [0.85, 3.4, 21.18], [3.43, 4.5, 21.34], [2.8, 6.43, 22.0], [3.83, 1.7, 22.1], [1.34, 1.24, 22.38], [2.38, 3.22, 22.49], [1.74, 5.14, 23.19], [4.34, 6.25, 23.33], [4.96, 1.45, 23.93], [3.95, 3.41, 24.05], [1.25, 2.98, 24.36], [0.17, 4.97, 24.59], [0.95, 0.24, 25.13], [3.53, 1.27, 25.36], [2.67, 3.25, 25.79], [3.76, 5.07, 26.06], [1.32, 4.7, 26.34], [2.4, 6.72, 26.42], [1.98, 2.0, 27.19], [4.76, 12.57, 7.36], [5.0, 7.64, 8.3], [3.95, 9.59, 8.27], [1.23, 9.25, 8.48], [0.09, 11.1, 8.68], [0.97, 13.07, 9.32], [3.5, 7.42, 9.53], [2.74, 9.39, 9.97], [3.85, 11.38, 10.17], [1.33, 10.91, 10.51], [2.38, 12.85, 10.72], [1.71, 8.09, 11.25], [4.29, 9.22, 11.44], [4.95, 11.1, 12.09], [3.93, 13.09, 12.24], [1.25, 12.62, 12.51], [0.21, 7.92, 12.61], [0.85, 9.84, 13.28], [3.43, 10.94, 13.44], [2.8, 12.87, 14.08], [3.84, 8.15, 14.22], [1.33, 7.67, 14.48], [2.37, 9.64, 14.62], [1.74, 11.58, 15.25], [4.32, 12.68, 15.42], [4.96, 7.91, 16.05], [3.92, 9.89, 16.19], [1.25, 9.41, 16.45], [0.21, 11.38, 16.59], [0.85, 13.32, 17.23], [3.43, 7.72, 17.39], [2.8, 9.66, 18.02], [3.84, 11.63, 18.17], [1.33, 11.15, 18.43], [2.37, 13.13, 18.57], [1.74, 8.36, 19.2], [4.32, 9.46, 19.37], [4.96, 11.4, 20.0], [3.92, 13.37, 20.14], [1.25, 12.89, 20.4], [0.21, 8.17, 20.54], [0.85, 10.11, 21.18], [3.43, 11.2, 21.34], [2.8, 13.12, 22.0], [3.84, 8.42, 22.12], [1.34, 7.95, 22.39], [2.37, 9.94, 22.53], [1.72, 11.83, 23.18], [4.32, 12.95, 23.36], [4.96, 8.19, 23.93], [3.95, 10.13, 24.11], [1.27, 9.67, 24.45], [0.19, 11.68, 24.65], [0.92, 6.93, 25.13], [3.45, 7.93, 25.24], [2.72, 10.01, 25.91], [3.8, 11.83, 26.06], [1.38, 11.47, 26.34], [2.42, 0.01, 26.49], [2.41, 8.63, 27.36], [4.01, 12.17, 46.37], [4.03, 1.6, 44.91], [1.44, 3.64, 44.95], [4.02, 7.16, 44.14], [1.44, 13.23, 43.75], [4.01, 10.44, 43.77], [1.44, 5.9, 42.4], [4.02, 2.79, 41.98], [1.44, 9.34, 41.93], [4.02, 12.32, 41.21], [1.44, 0.97, 40.67], [4.02, 6.69, 40.4], [1.44, 4.02, 39.52], [4.02, 9.75, 39.12], [1.44, 11.84, 38.63], [4.02, 1.46, 38.14], [1.44, 7.92, 37.85], [4.03, 4.83, 37.73], [1.44, 0.41, 36.1], [4.02, 10.73, 35.98], [1.44, 3.78, 35.69], [4.02, 6.81, 35.19], [1.44, 8.9, 34.7], [4.02, 1.22, 34.31], [1.44, 11.96, 33.42], [3.7, 4.28, 33.06], [1.24, 6.37, 32.51], [4.4, 9.41, 32.0], [0.98, 2.31, 31.63], [4.18, 12.75, 31.53], [2.12, 8.48, 29.96], [2.97, 4.9, 29.82], [1.75, 11.62, 29.68], [4.38, 0.48, 28.5], [0.41, 3.5, 28.61], [0.02, 6.92, 28.25]], "largest_force_eV_per_A": 0.072}, "notes_on_the_results": {"warnings": ["HfO₂'s bare levels, and so the dipole, are those of its partly filled plane, and may be far from a real surface's. So may the line-up, where the crystals hardly bond.", "The joined cell has rearranged, moving an atom of Br in BaBr₂ by 1.7 Å, and another search could end elsewhere."]}, "run_times": ["structure search with the learned potential PET-MAD and D3 (156 atoms): 586 s on 16 vCPUs (AMD EPYC).", "r²SCAN+rVV10 potentials and edges of a bulk crystal in our DFT code, 2 runs (12 atoms): 6 to 13 s each on 16 vCPUs (AMD EPYC).", "HSE06 band edges of a bulk crystal in our DFT code, 2 runs (12 atoms): 9 to 11 s each on 16 vCPUs (AMD EPYC, Intel Xeon).", "r²SCAN+rVV10 relaxation of a slab in our DFT code, 5 runs (36 to 156 atoms): 40 to 488 s each on 16 vCPUs (AMD EPYC).", "r²SCAN+rVV10 single point of a slab in our DFT code, 5 runs (36 to 156 atoms): 19 to 213 s each on 16 vCPUs (AMD EPYC, Intel Xeon)."]}